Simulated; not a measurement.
{"material": "C2/m TaSb₂(10-1) on R-3 YI₃(0001)", "family": "metals on semiconductors and insulators", "design": {"substrate": "YI3", "film": "TaSb2", "fit": 1}, "method": "One abrupt interface between two stoichiometric slabs in vacuum, at 0 K, with the film strained to the substrate. Indices are on the axes of each space group's standard setting. Each crystal was relaxed beforehand in r²SCAN+rVV10 in VASP. The learned potential PET-MAD ranked its faces and endings, and with D3 chose the arrangement, and but for magnetic metals and some other magnets set the film's thinning and inner displacements and each slab's far face, which DFT holds as they are. r²SCAN+rVV10 in our DFT code (PAW, 480 eV, dipole correction) relaxed up to 6 Å on each side of the interface, and the same atoms of each slab alone, for up to three pairs of endings. The values are those of the pair with the highest work of separation less the cost of its two cuts, which is the potential's less what the bare slabs gain in DFT. Band edges are those of the unstrained bulk crystals in HSE06, plus any spin–orbit shift from r²SCAN in VASP, lined up by the atoms' potentials in each slab's middle, and followed to the interface along any field there.", "check_against_measurements": {"summary": "The barriers were compared with published measurements on 249 pairs, whatever face was measured and with a pair's two barriers related by its measured gap, and were 0.45 eV off for electrons and 0.53 for holes (root mean square), with the largest misses on wide gaps. Their differences between two substrates under one metal beat predicting none, though for electrons only narrowly without the gaps of over 5 eV, but those between two metals on one substrate didn't: they were 0.44 eV off against 0.38, though 70% of those measured at 0.2 eV or more had the right sign. The works were compared with those of 62 pairs, mostly from liquid drops on ceramics or glass and then raised by 28% (the median by which the solid metals' calculated surface energies exceed their liquids' measured surface tensions), and were 0.76 J/m² too high on average, most of all on nitrides, SiC and diamond, and their differences were worse than predicting none (1.04 against 0.54 J/m²). The dipole is unchecked. Where two metals' barriers were calculated to differ by 0.65 eV or more, the measured difference was typically a third of that, so a ranking of metals is the calculation's, and may not hold in real contacts. The 25 electron barriers that were calculated at 0.6 eV or less, with 1.5 eV or more for holes, were 0.5 eV too low on average. About a fifth of the library was added after this comparison: most of its magnets, ordered alloys and semimetals, every crystal of over 24 atoms, and those with Pr, Nd or a noble gas. Eleven electron barriers with those metals, seven of them Cr's, were then 0.77 eV off, or 0.43 without Cr on BN, which was 2.2 eV too low. Three more were stopped unfinished.", "properties": {"electron barrier": {"bar": "missed, with an error in a change of substrate of 0.63 eV, against a bar of 0.40 and 1.31 for predicting no change", "least_change_taken_as_resolved": "0.65 eV"}, "hole barrier": {"bar": "missed, with an error in a change of substrate of 0.80 eV, against a bar of 0.40 and 1.71 for predicting no change", "least_change_taken_as_resolved": "0.8 eV"}}, "failed": {"a barrier's change between two metals on one substrate": "an error of 0.44 eV, against a bar of 0.40 and 0.38 for predicting no change", "work of separation": "an error in a change of 1.04 J/m², against a bar of 0.45 and 0.54 for predicting no change"}}, "known_limit": "Against measurements of liquid metals on crystals with a gap, this method's works of separation did worse than predicting no change. They are those of ideal, clean faces, and can be many times the measured ones, above all on diamond, SiC and nitrides. Our DFT code often warns that a k-mesh, which is shifted off Γ, lacks the crystal's symmetry. For 107 bulk crystals with that warning, the HSE06 gaps were within 0.1 eV of VASP's. Its effect on the slabs is untested.", "warnings": ["Nothing tests how far the two crystals would react in time, or whether this interface could be grown. Other faces, endings or oxygen contents can give very different values."], "caution": "Some of these results are doubtful; see the notes after them.", "substrate": {"formula": "YI3", "space_group": "R-3", "lattice_lengths_A": [7.508, 7.508, 20.867], "face": "(0001)", "cells_in_the_ending": 1, "outer_planes_before_relaxing": "I₃, Y₂ at 1.8 Å", "on_the_relaxed_bare_face": "each element's outermost atom lies at a depth of 0.0 Å for I and 1.7 Å for Y", "hse06_gap_eV": 3.38, "r2scan_rvv10_gap_without_spin_orbit_coupling_eV": 3.11, "spin_orbit_coupling_included": true, "bare_ionisation_energy_eV": 6.66, "bare_electron_affinity_eV": 3.28}, "film": {"formula": "TaSb2", "space_group": "C2/m", "lattice_lengths_A": [10.245, 3.672, 8.328], "face": "(10-1)", "cells_in_the_ending": 1, "outer_planes_before_relaxing": "Sb, Sb at 0.7 Å, Ta at 1.3 Å, Ta at 1.9 Å", "on_the_relaxed_bare_face": "each element's outermost atom lies at a depth of 0.0 Å for Sb and 1.3 Å for Ta", "note": "The lattice lengths are the unstrained crystal's, and the bare levels the strained film's.", "bare_work_function_eV": 4.89}, "fit": "4 cells of TaSb₂(10-1) on 3 of YI₃(0001), with [010] along [1-210], in 146.4 Å² and 144 atoms; the film is strained by +4.1% and +2.2% in the plane and −1.5% along its normal", "values": {"electron_barrier_eV": 1.42, "hole_barrier_eV": 1.96, "work_of_separation_J_per_m2": 0.21, "shortest_distance_across_A": 3.85, "interface_dipole_eV": 0.19}, "standard_errors": {}, "definitions": {"electron_barrier_eV": "The substrate's conduction edge less the Fermi level.", "hole_barrier_eV": "The Fermi level less the substrate's valence edge.", "work_of_separation_J_per_m2": "The energy to part the interface into two relaxed slabs, with the film still strained.", "shortest_distance_across_A": "The shortest distance between an atom of the substrate and one of the film.", "interface_dipole_eV": "How far joining raises the film's levels against the substrate's, from where a common vacuum level puts them."}, "search": ["the learned potential PET-MAD, with D3's dispersion, relaxed 32 placings, and has a work of separation of 0.19 J/m² for this one", "YI₃ ends, before relaxing and in one cell of its face, in I₃, Y₂ at 1.8 Å", "TaSb₂ ends, before relaxing and in one cell of its face, in Sb, Sb at 0.7 Å, Ta at 1.3 Å, Ta at 1.9 Å"], "other_endings": [], "bonding": "shortest distance across 3.85 Å (Sb–I, the film's atom first); contacts within 1.17 times their covalent radii and 0.7 Å of both atoms' shortest: none", "structure": {"cell_A": [[7.508, 0.0, 0.0], [-3.754, 19.506, 0.0], [0.0, 0.0, 44.8]], "symbols": "I I I Y Y I I I I I I Y Y I I I I I I Y Y I I I I I I Y Y I I I I I I Y Y I I I I I I Y Y I I I I I I Y Y I I I I I I Y Y I I I I I I Y Y I I I Sb Sb Ta Ta Sb Sb Sb Sb Ta Ta Sb Sb Sb Sb Ta Ta Sb Sb Sb Sb Ta Ta Sb Sb Sb Sb Ta Ta Sb Sb Sb Sb Ta Ta Sb Sb Sb Sb Ta Ta Sb Sb Sb Sb Ta Ta Sb Sb Sb Sb Ta Ta Sb Sb Sb Sb Ta Ta Sb Sb Sb Sb Ta Ta Sb Sb Sb Sb Ta Ta Sb Sb", "substrate_atoms": 72, "positions_from_the_learned_potential_A": [[6.21, 6.43, 6.79], [2.46, 4.4, 6.78], [6.33, 2.16, 6.78], [3.75, 6.5, 8.54], [-0.01, 4.33, 8.54], [5.04, 4.4, 10.29], [1.29, 6.43, 10.29], [1.17, 2.17, 10.29], [2.47, 4.27, 13.74], [6.22, 2.23, 13.74], [2.58, 0.01, 13.74], [-0.0, 4.33, 15.49], [3.75, 2.17, 15.51], [1.28, 2.23, 17.25], [5.05, 4.27, 17.25], [1.18, 6.5, 17.25], [6.24, 2.1, 20.72], [2.46, 0.07, 20.66], [2.56, 4.32, 20.71], [3.76, 2.15, 22.43], [-3.72, 19.47, 22.44], [1.25, 19.47, 24.06], [1.32, 2.02, 24.25], [4.91, 4.3, 24.23], [2.46, 12.93, 6.79], [-1.29, 10.9, 6.78], [2.58, 8.66, 6.78], [-0.01, 13.0, 8.54], [3.75, 10.83, 8.54], [1.29, 10.9, 10.29], [-2.47, 12.93, 10.29], [4.93, 8.67, 10.29], [-1.28, 10.77, 13.74], [2.46, 8.73, 13.74], [-1.18, 6.51, 13.74], [3.75, 10.84, 15.49], [0.0, 8.67, 15.51], [5.04, 8.74, 17.25], [1.29, 10.78, 17.25], [4.93, 13.0, 17.25], [2.49, 8.56, 20.67], [6.24, 6.52, 20.7], [-1.16, 10.83, 20.68], [0.03, 8.65, 22.41], [3.77, 6.47, 22.45], [1.32, 6.59, 24.21], [5.06, 8.61, 24.11], [1.24, 10.82, 24.14], [-1.29, 19.43, 6.79], [2.46, 17.41, 6.78], [-1.17, 15.17, 6.78], [3.75, 19.5, 8.54], [-0.01, 17.33, 8.54], [-2.47, 17.4, 10.29], [1.29, 19.44, 10.29], [1.17, 15.17, 10.29], [2.47, 17.27, 13.74], [-1.29, 15.23, 13.74], [2.58, 13.01, 13.74], [-0.0, 17.34, 15.49], [3.75, 15.17, 15.51], [1.28, 15.24, 17.25], [-2.46, 17.28, 17.25], [1.18, 19.5, 17.25], [-1.26, 15.09, 20.69], [2.5, 13.04, 20.7], [2.62, 17.3, 20.7], [3.79, 15.14, 22.45], [0.02, 12.98, 22.43], [-2.41, 13.07, 24.25], [1.32, 15.08, 24.17], [-2.54, 17.31, 24.18], [3.17, 2.05, 38.02], [3.18, 5.84, 37.48], [5.05, 3.9, 36.63], [1.3, 0.86, 36.11], [3.18, 8.32, 35.85], [3.18, 2.62, 34.82], [1.3, 5.46, 34.25], [-2.45, 19.2, 33.53], [3.18, 7.32, 32.98], [3.17, 4.2, 32.3], [1.3, 2.04, 31.79], [5.05, 6.07, 31.08], [3.18, 8.85, 30.52], [3.17, 3.19, 29.48], [5.05, 0.89, 29.21], [1.31, 7.59, 28.66], [3.18, 5.63, 27.8], [-0.58, 19.21, 27.39], [3.17, 11.81, 38.02], [3.18, 15.59, 37.48], [-2.45, 13.66, 36.63], [1.3, 10.61, 36.11], [3.18, 18.07, 35.85], [3.18, 12.38, 34.82], [1.3, 15.21, 34.25], [1.3, 9.45, 33.53], [3.18, 17.08, 32.98], [3.18, 13.95, 32.29], [1.3, 11.8, 31.8], [-2.46, 15.83, 31.07], [3.18, 18.6, 30.51], [3.18, 12.94, 29.47], [5.05, 10.64, 29.2], [1.3, 17.34, 28.67], [3.18, 15.4, 27.8], [3.17, 9.45, 27.38], [6.93, 2.05, 38.02], [-0.58, 5.84, 37.48], [1.3, 3.9, 36.63], [5.05, 0.86, 36.11], [-0.58, 8.32, 35.85], [6.93, 2.62, 34.82], [5.05, 5.46, 34.25], [1.3, 19.2, 33.53], [-0.58, 7.32, 32.98], [-0.58, 4.2, 32.3], [5.05, 2.04, 31.79], [1.3, 6.07, 31.07], [-0.58, 8.85, 30.51], [-0.58, 3.19, 29.47], [1.29, 0.89, 29.21], [5.04, 7.57, 28.67], [-0.58, 5.64, 27.81], [3.17, 19.21, 27.38], [-0.58, 11.81, 38.02], [-0.58, 15.59, 37.48], [1.3, 13.66, 36.63], [5.05, 10.61, 36.11], [-0.58, 18.07, 35.85], [-0.58, 12.38, 34.82], [-2.45, 15.21, 34.25], [5.05, 9.45, 33.53], [-0.58, 17.08, 32.98], [-0.58, 13.95, 32.29], [5.05, 11.8, 31.79], [1.3, 15.82, 31.07], [-0.58, 18.61, 30.52], [-0.58, 12.94, 29.47], [1.3, 10.64, 29.21], [-2.45, 17.34, 28.67], [-0.58, 15.39, 27.81], [-0.58, 9.44, 27.39]], "relaxed_positions_A": [[6.21, 6.43, 6.79], [2.46, 4.4, 6.78], [6.33, 2.16, 6.78], [3.75, 6.5, 8.54], [-0.01, 4.33, 8.54], [5.04, 4.4, 10.29], [1.29, 6.43, 10.29], [1.17, 2.17, 10.29], [2.47, 4.27, 13.74], [6.22, 2.23, 13.74], [2.58, 0.01, 13.74], [0.0, 4.33, 15.49], [3.75, 2.17, 15.51], [1.28, 2.23, 17.25], [5.05, 4.27, 17.25], [1.18, 6.5, 17.25], [6.25, 2.11, 20.67], [2.48, 0.06, 20.62], [2.56, 4.32, 20.67], [3.76, 2.16, 22.4], [-3.72, 19.48, 22.38], [1.26, 19.47, 24.02], [1.31, 2.05, 24.2], [4.93, 4.29, 24.2], [2.46, 12.93, 6.79], [-1.29, 10.9, 6.78], [2.58, 8.66, 6.78], [-0.01, 13.0, 8.54], [3.75, 10.83, 8.54], [1.29, 10.9, 10.29], [-2.47, 12.93, 10.29], [4.93, 8.67, 10.29], [-1.28, 10.77, 13.74], [2.46, 8.73, 13.74], [-1.18, 6.51, 13.74], [3.75, 10.84, 15.49], [0.0, 8.67, 15.51], [5.04, 8.74, 17.25], [1.29, 10.78, 17.25], [4.93, 13.0, 17.25], [2.52, 8.56, 20.63], [6.25, 6.5, 20.66], [-1.18, 10.84, 20.66], [0.04, 8.65, 22.35], [3.78, 6.46, 22.41], [1.32, 6.6, 24.18], [5.08, 8.59, 24.09], [1.25, 10.81, 24.1], [-1.29, 19.43, 6.79], [2.46, 17.41, 6.78], [-1.17, 15.17, 6.78], [3.75, 19.5, 8.54], [-0.01, 17.33, 8.54], [-2.47, 17.4, 10.29], [1.29, 19.44, 10.29], [1.17, 15.17, 10.29], [2.47, 17.27, 13.74], [-1.29, 15.23, 13.74], [2.58, 13.01, 13.74], [0.0, 17.34, 15.49], [3.75, 15.17, 15.51], [1.28, 15.24, 17.25], [-2.46, 17.28, 17.25], [1.18, 19.5, 17.25], [-1.26, 15.09, 20.68], [2.49, 13.04, 20.68], [2.62, 17.29, 20.66], [3.78, 15.13, 22.44], [0.02, 12.99, 22.43], [-2.4, 13.08, 24.27], [1.32, 15.08, 24.18], [-2.54, 17.33, 24.16], [3.17, 2.03, 38.08], [3.17, 5.81, 37.54], [5.05, 3.88, 36.69], [1.29, 0.83, 36.17], [3.17, 8.29, 35.9], [3.17, 2.6, 34.88], [1.29, 5.43, 34.31], [-2.46, 19.17, 33.59], [3.17, 7.3, 33.04], [3.17, 4.16, 32.34], [1.29, 2.0, 31.84], [5.04, 6.08, 31.13], [3.17, 8.83, 30.53], [3.17, 3.19, 29.51], [5.05, 0.91, 29.22], [1.3, 7.61, 28.67], [3.17, 5.65, 27.87], [-0.59, 19.23, 27.39], [3.17, 11.78, 38.08], [3.17, 15.57, 37.54], [-2.46, 13.63, 36.69], [1.29, 10.59, 36.17], [3.17, 18.04, 35.9], [3.17, 12.35, 34.88], [1.29, 15.18, 34.31], [1.29, 9.42, 33.59], [3.17, 17.05, 33.04], [3.17, 13.91, 32.34], [1.29, 11.76, 31.84], [-2.46, 15.84, 31.13], [3.17, 18.59, 30.53], [3.17, 12.95, 29.51], [5.04, 10.66, 29.21], [1.29, 17.36, 28.68], [3.17, 15.42, 27.87], [3.17, 9.48, 27.38], [6.92, 2.03, 38.08], [-0.58, 5.81, 37.54], [1.29, 3.88, 36.69], [5.05, 0.83, 36.17], [-0.58, 8.29, 35.9], [6.92, 2.6, 34.88], [5.05, 5.43, 34.31], [1.29, 19.17, 33.59], [-0.58, 7.3, 33.04], [-0.59, 4.16, 32.34], [5.05, 2.0, 31.84], [1.29, 6.09, 31.13], [-0.58, 8.83, 30.53], [-0.59, 3.19, 29.5], [1.29, 0.91, 29.22], [5.03, 7.6, 28.68], [-0.59, 5.67, 27.86], [3.17, 19.23, 27.39], [-0.59, 11.78, 38.08], [-0.58, 15.57, 37.54], [1.29, 13.63, 36.69], [5.05, 10.59, 36.17], [-0.58, 18.04, 35.9], [-0.58, 12.35, 34.88], [-2.46, 15.18, 34.31], [5.05, 9.42, 33.59], [-0.58, 17.05, 33.04], [-0.59, 13.91, 32.34], [5.05, 11.75, 31.83], [1.29, 15.84, 31.13], [-0.59, 18.59, 30.53], [-0.59, 12.94, 29.5], [1.3, 10.66, 29.23], [-2.46, 17.36, 28.68], [-0.59, 15.42, 27.86], [-0.58, 9.47, 27.39]], "largest_force_eV_per_A": 0.072}, "notes_on_the_results": {"warnings": ["TaSb₂ has few states at its Fermi level, which its faces, strain or doping can therefore move, and it's calculated without spin–orbit coupling."]}, "run_times": ["structure search with the learned potential PET-MAD and D3 (144 atoms): 262 s on 16 vCPUs (AMD EPYC).", "r²SCAN+rVV10 potentials and edges of a bulk crystal in our DFT code (8 atoms): 7 s on 16 vCPUs (AMD EPYC).", "HSE06 band edges of a bulk crystal in our DFT code (8 atoms): 19 s on 16 vCPUs (Intel Xeon).", "r²SCAN+rVV10 relaxation of a slab in our DFT code, 3 runs (72 to 144 atoms): 80 to 698 s each on 16 vCPUs (Intel Xeon).", "r²SCAN+rVV10 single point of a slab in our DFT code (144 atoms): 350 s on 60 vCPUs (AMD EPYC).", "r²SCAN+rVV10 single point of a slab in our DFT code, 2 runs (72 atoms): 127 to 293 s each on 16 vCPUs (Intel Xeon)."]}